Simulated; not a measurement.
{"series": "Local modes of Al_Hf–N_O in monoclinic HfO₂, by charge", "what_changes": "the charge", "about": "These values are gathered from the members' own records, and the series may have further members that aren't given here. A pair of members is compared in the methods that have both. The methods disagree on it if two put it in opposite orders, each by more than any stated margin, and it's otherwise too close to tell if one is within that margin. Signs are counted likewise. A percentage is null where the mean size is within the margin. Agreement between methods doesn't show that they're right.", "quantities": [{"quantity": "the harmonic wavenumber of the highest local vibrational mode of the defect's light atoms and their neighbours, in cm⁻¹", "methods_and_checks": ["Plane-wave PAW DFT in VASP, by finite displacements, in cells of 64 to 224 sites. Each method relaxes the defect itself, on one fixed lattice. A mode counts as local only outside the host's phonon bands, so a defect with none may still vibrate faster than one whose mode lies in a gap between them. Another method's value is for the mode that is highest in r²SCAN, though it may not be that method's own highest. It's r²SCAN's value times their ratio, which may be from a smaller cell or fewer k-points. A small v is a vacancy. For modes of heavier atoms, r²SCAN passed a check against 45 measured lines in semiconductors, with none in an oxide. It found no mode for one. Its harmonic values of the rest were 2.0% off on average and 9% at worst, and its changes between defects in one host were 8% off, with the right sign in 269 of the 270 that were over 3%. HSE06 was about 2% off, and PBEsol and RPBE 3 to 4% too low."], "members": [{"member": "+2", "note": "In r²SCAN it lies 20% above the host's phonon bands. The light atom with the largest share is N (55%), which is nearest to O at 1.42 Å and O at 1.47 Å.", "r²SCAN": 987.0, "HSE06": 1043.0, "PBEsol": 980.0, "RPBE": 963.0}, {"member": "+3", "note": "In r²SCAN it lies 53% above the host's phonon bands. The light atom with the largest share is N (56%), which is nearest to O at 1.30 Å and O at 1.37 Å.", "r²SCAN": 1252.0, "HSE06": 1330.0, "PBEsol": 1225.0, "RPBE": 1209.0}], "agreement": {"margin": 10.0, "all methods": {"on_each_member's_sign": {"agree": 2, "disagree": 0}, "on_each_pair's_order": {"agree": 1, "disagree": 0}}, "HSE06 against r²SCAN": {"on_each_member's_sign": {"agree": 2, "disagree": 0}, "on_each_pair's_order": {"agree": 1, "disagree": 0}, "mean_difference": 67.0, "mean_absolute_difference_as_percent_of_the_mean_size": 6.0, "mean_absolute_difference_in_changes_between_members_as_percent_of_their_mean_size": 8.3}, "PBEsol against r²SCAN": {"on_each_member's_sign": {"agree": 2, "disagree": 0}, "on_each_pair's_order": {"agree": 1, "disagree": 0}, "mean_difference": -17.0, "mean_absolute_difference_as_percent_of_the_mean_size": 1.5, "mean_absolute_difference_in_changes_between_members_as_percent_of_their_mean_size": 7.5}, "RPBE against r²SCAN": {"on_each_member's_sign": {"agree": 2, "disagree": 0}, "on_each_pair's_order": {"agree": 1, "disagree": 0}, "mean_difference": -33.5, "mean_absolute_difference_as_percent_of_the_mean_size": 3.0, "mean_absolute_difference_in_changes_between_members_as_percent_of_their_mean_size": 7.2}}}]}